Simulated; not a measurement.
{"title": "Diffusion of Ga through TiSi₂, as an interstitial", "series": ["Ga in silicides, between the sites", "Guests in TiSi₂, between the sites"], "method": "Plane-wave PAW DFT in our DFT code, in a neutral periodic cell of the ideal crystal, of fixed size, at 0 K, with no zero-point energy or spin–orbit coupling. The learned potential PET-OMat-S 1.0 proposed starting structures, and gives none of the values. r²SCAN relaxed them with quicker settings: a 2×2×2 k-mesh, a smearing of 0.2 eV, coarser grids, larger cores for a host's late metals, and plane waves that fade out around 390 eV. r²SCAN's energies are single points at those structures, on a 6×6×5 mesh (interpolated from a coarser one) with that cutoff at 390 eV and a search for lower electronic and magnetic states, and are extrapolated from a smearing of 0.1 eV to none. PBEsol, RPBE and optB86b-vdW gave single points on the coarse mesh, with spin only where r²SCAN has moments and with those structures stretched to each one's own lattice, and take r²SCAN's correction for the mesh.", "search": "The potential found 16 forms and tried 85 paths between them. r²SCAN then made 21 relaxations, screened the saddles that could matter by single points, and made 22 climbing-image elastic bands, from bent starts. No saddle's vibrations were calculated. The search lets the guest push out a host atom that stays near, but adds no other defect to the ideal crystal. This is diffusion through the perfect lattice, while in a real film grain boundaries are often much faster.", "definitions": "The migration barrier is the highest saddle of the lowest path found on which the guest can travel without end, over the defect's lowest form. The highest saddle over the guest's own element is the solution energy plus the barrier. The guest comes from orthorhombic (α) Ga. A relaxation volume is by how much the defect would swell the crystal at a fixed shape (which the bulk modulus also assumes), and directions are on the conventional cell's three axes.", "known_errors": "Interstitials' barriers in compounds haven't been checked against measurements. In tests, a final mesh 1.6 times as dense moved 9 barriers by 0.01 eV on average (0.4% of their size, and 0.03 eV at most), and 21 vacancies' formation energies by 0.03 eV on average (1.4% of their size, and 0.13 eV at most). Cells of twice the size moved 14 barriers by 0.09 eV on average (3.0% of their size, and 0.39 eV at most), and 12 vacancies' formation energies by 0.07 eV on average (2.3% of their size, and 0.29 eV at most). VASP in our DFT code's place moved 7 barriers by 0.01 eV on average (0.3% of their size, and 0.02 eV at most), and 4 vacancies' formation energies by 0.01 eV on average (0.3% of their size, and 0.02 eV at most). The search can miss a lower path or form. Of 53 routes that a test searched again, twice as hard and with other potentials, 4 ended with a saddle or a resting form over 0.1 eV lower, and 2 with one that much higher, by up to 23% of the barrier. ", "host": {"name": "TiSi₂", "structure": "the C54 phase", "space_group": "Fddd (70)", "r²SCAN lattice constants, Å": [4.779, 8.227, 8.523], "r²SCAN bulk modulus, GPa": 151, "supercell": "96 sites, at least 11.85 Å from their images", "formation energy, eV per atom": {"r²SCAN": -0.53, "PBEsol": -0.67, "RPBE": -0.52, "optB86b-vdW": -0.55}, "r²SCAN mean Bader charges, e": {"Ti": 1.25, "Si": -0.62}, "r²SCAN chemical potentials, in eV from the pure elements'": {"Ti-rich": {"Ti": 0.0, "Si": -0.79}, "Si-rich": {"Ti": -1.59, "Si": 0.0}}}, "values": {"migration barrier, eV": {"r²SCAN": 0.51, "PBEsol": 0.46, "RPBE": 0.43, "optB86b-vdW": 0.46}, "solution energy, eV": {"r²SCAN": 2.71, "PBEsol": 2.88, "RPBE": 2.76, "optB86b-vdW": 2.72}, "highest saddle over the guest's own element, eV": {"r²SCAN": 3.22, "PBEsol": 3.34, "RPBE": 3.19, "optB86b-vdW": 3.18}, "directions": "That barrier is for travel along [1 0 0] or any equivalent.", "migration barrier in all three dimensions, eV": {"r²SCAN": 0.59, "PBEsol": 0.51, "RPBE": 0.55, "optB86b-vdW": 0.54}, "with the guest never resting on a host atom's site": {"lowest such form over the lowest of all, eV": {"r²SCAN": 0.2, "PBEsol": 0.16, "RPBE": 0.25, "optB86b-vdW": 0.2}, "migration barrier from that form, eV": {"r²SCAN": 0.38, "PBEsol": 0.35, "RPBE": 0.3, "optB86b-vdW": 0.33}}, "agreement": "r²SCAN, PBEsol, RPBE and optB86b-vdW put the migration barrier from 0.43 to 0.51 eV, a spread of 16% of r²SCAN's value."}, "rates": {"about": "Each is log₁₀ of a rate in s⁻¹, as ν exp(−E/kT) with that functional's energy. ν is 5.1 THz, the frequency in a sine-shaped well of the limiting hop's r²SCAN height, length and mass. That leaves out the entropy and the number of equivalent hops, which can add two or more decades, and an error of 0.1 eV is 0.75 decades at 400 °C.", "one interstitial's passages over the highest saddle": {"100 °C": {"r²SCAN": 5.8, "PBEsol": 6.5, "RPBE": 6.9, "optB86b-vdW": 6.5}, "400 °C": {"r²SCAN": 8.9, "PBEsol": 9.3, "RPBE": 9.5, "optB86b-vdW": 9.3}, "800 °C": {"r²SCAN": 10.3, "PBEsol": 10.6, "RPBE": 10.7, "optB86b-vdW": 10.6}}}, "the lowest form, in r²SCAN": {"form": "The guest is on a site of Si, 0.19 Å from its centre. Empty or shared site: Si (3.4 Å from the guest). An atom of Si (2.5 Å from the guest) lies off the sites, 2.25 Å from an atom of Si. An atom of Si (4.0 Å from the guest) lies off the sites, 2.22 Å from an atom of Si.", "guest's nearest atoms' distances, Å": {"Si": [2.46, 2.53, 2.71, 2.74, 2.84, 2.99, 3.14, 3.17], "Ti": [2.51, 2.62, 2.68, 2.83, 2.88]}, "guest's moment, μB": 0.0, "relaxation volume, Å³": 21.4, "atoms around the guest (x y z from it, Å)": "Si -0.28 1.80 1.65; Ti 1.25 -0.56 -2.09; Si -1.20 0.84 -2.06; Ti -1.18 -0.60 2.26; Ti 0.02 -2.68 0.09; Si -2.37 -1.30 0.09; Si 2.42 -1.28 0.07; Ti -2.38 1.51 0.16; Si 1.48 0.59 2.35; Ti 2.44 1.53 0.10; Si -1.15 -1.87 -2.03; Si 0.20 3.13 -0.11; Si 1.22 -1.93 2.20; Si 1.24 2.16 -2.07"}, "the highest saddle, in r²SCAN": {"on a hop in which": "an atom of Si moves 1.87 Å", "guest's nearest atoms' distances, Å": {"Si": [2.28, 2.54, 2.6, 2.7, 2.83, 2.93], "Ti": [2.47, 2.53, 2.62, 2.92]}, "guest's Bader charge, e": -0.31, "guest's Bader volume, Å³": 14.1, "guest's moment, μB": 0.0, "relaxation volume, Å³": 22.0, "atoms around the guest (x y z from it, Å)": "Si 0.02 2.11 0.86; Ti -1.31 -0.43 -2.05; Ti -0.07 -2.53 0.17; Si 1.17 1.02 -2.01; Si 2.34 -1.11 0.20; Ti 1.14 -0.30 2.34; Si -2.47 -1.10 0.15; Si 1.13 -1.72 -1.95; Ti 2.38 1.68 0.20; Si -1.38 0.89 2.43; Ti -2.48 1.71 0.19; Si -1.24 -1.69 2.28; Si -1.40 2.16 -2.14"}, "path": {"about": "Energies here are r²SCAN's with the quicker settings, over form A, which is the lowest with the final ones. These hops can be repeated without end, and each round advances the guest by 2.39 Å along [1 0 0] on average.", "forms": {"A": {"energy, eV": 0.0, "form": "The guest is on a site of Si, 0.19 Å from its centre. Empty or shared site: Si (3.4 Å from the guest). An atom of Si (2.5 Å from the guest) lies off the sites, 2.25 Å from an atom of Si. An atom of Si (4.0 Å from the guest) lies off the sites, 2.22 Å from an atom of Si."}, "B": {"energy, eV": 0.2, "form": "The guest is on a site of Si, 0.41 Å from its centre. Empty or shared site: Si (2.9 Å from the guest). An atom of Si (2.3 Å from the guest) lies off the sites, 2.22 Å from an atom of Si. An atom of Si (4.0 Å from the guest) lies off the sites, 2.24 Å from an atom of Si."}, "C": {"energy, eV": 0.05, "form": "The guest is on a site of Si, 0.02 Å from its centre. Empty or shared site: Si (2.7 Å from the guest). An atom of Si (3.3 Å from the guest) lies off the sites, 2.24 Å from an atom of Si. An atom of Si (3.3 Å from the guest) lies off the sites, 2.24 Å from an atom of Si."}, "D": {"energy, eV": 0.08, "form": "The guest is on a site of Si, 0.38 Å from its centre. Empty or shared site: Si (3.1 Å from the guest). An atom of Si (2.3 Å from the guest) lies off the sites, 2.25 Å from an atom of Si. An atom of Si (3.9 Å from the guest) lies off the sites, 2.23 Å from an atom of Si."}, "E": {"energy, eV": 0.21, "form": "The guest lies off the sites, 1.56 Å from the nearest. Empty or shared sites: Si (1.6 Å from the guest), Si (1.6 Å from the guest). An atom of Si lies off the sites, 2.26 Å from the guest. An atom of Si lies off the sites, 2.26 Å from the guest."}}, "hops": [{"from": "B", "to": "A", "in which": "an atom of Si moves 1.06 Å and an atom of Si moves 1.02 Å", "top, eV": 0.21}, {"from": "A", "to": "C", "in which": "an atom of Si moves 1.87 Å", "top, eV": 0.53}, {"from": "C", "to": "A", "in which": "an atom of Si moves 1.87 Å", "top, eV": 0.53}, {"from": "A", "to": "D", "in which": "an atom of Si moves 1.98 Å, an atom of Si moves 1.65 Å, an atom of Si moves 1.22 Å and an atom of Si moves 1.1 Å", "top, eV": 0.51}, {"from": "D", "to": "E", "in which": "the guest moves 1.36 Å, an atom of Si moves 1.13 Å and an atom of Si moves 1.04 Å", "top, eV": 0.23}, {"from": "E", "to": "D", "in which": "the guest moves 1.36 Å, an atom of Si moves 1.13 Å and an atom of Si moves 1.04 Å", "top, eV": 0.23}, {"from": "D", "to": "A", "in which": "an atom of Si moves 1.98 Å, an atom of Si moves 1.65 Å, an atom of Si moves 1.22 Å and an atom of Si moves 1.1 Å", "top, eV": 0.51}, {"from": "A", "to": "B", "in which": "an atom of Si moves 1.06 Å and an atom of Si moves 1.02 Å", "top, eV": 0.21}]}, "run_times": ["r²SCAN relaxation of the perfect supercell, in our DFT code (96 atoms): 31 s on 16 vCPUs (AMD EPYC).", "r²SCAN single points at the full cutoff, on the fine mesh with a search for lower electronic states, and on the coarse mesh, in our DFT code, 9 runs (96 to 97 atoms): 273 to 878 s each on 16 vCPUs (AMD EPYC, Intel Xeon).", "single points in PBEsol, RPBE, optB86b-vdW, in our DFT code, 2 runs (96 to 97 atoms): 50 to 673 s each on 8 vCPUs (AMD EPYC).", "relaxations of a reference crystal or molecule in each functional, in our DFT code, 8 runs (2 to 8 atoms): 5 to 217 s each on 8 vCPUs (AMD EPYC, Intel Xeon).", "a search for forms and paths with the learned potential PET-OMat-S 1.0, which only proposes structures (97 atoms): 646 s on 8 vCPUs (Intel Xeon).", "a stretch of the search for the lowest path, which is many r²SCAN relaxations and elastic bands, in our DFT code, 3 runs (97 atoms): 2,284 to 2,951 s each on 16 vCPUs (AMD EPYC, Intel Xeon)."]}